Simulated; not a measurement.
{"material": "Cmcm Sr₂Ta₂O₇(010) on P3₁21 Se(10-10)", "family": "junctions of semiconductors and insulators", "design": {"substrate": "Se", "film": "Sr2Ta2O7", "fit": 1}, "method": "One abrupt interface between two stoichiometric slabs in vacuum, at 0 K, with the film strained to the substrate. Indices are on the axes of each space group's standard setting. Each crystal was relaxed beforehand in r²SCAN+rVV10 in VASP. The learned potential PET-MAD ranked its faces and endings, and with D3 chose the arrangement, and but for magnetic metals and some other magnets set the film's thinning and inner displacements and each slab's far face, which DFT holds as they are. r²SCAN+rVV10 in our DFT code (PAW, 480 eV, dipole correction) relaxed up to 6 Å on each side of the interface, and the same atoms of each slab alone, for up to three pairs of endings. The values are those of the pair with the highest work of separation less the cost of its two cuts, which is the potential's less what the bare slabs gain in DFT. Band edges are those of the unstrained bulk crystals in HSE06, plus any spin–orbit shift from r²SCAN in VASP, lined up by the atoms' potentials in each slab's middle, and followed to the interface along any field there.", "check_against_measurements": {"summary": "The valence offsets were compared with published measurements on 103 pairs, whatever face was measured, and the conduction offsets on 40, many of them derived from measured gaps. They were 0.91 and 0.93 eV off (root mean square). Half of the valence offsets were within 0.38 eV, but 19 missed by over 1 eV, and the worst by 3.9 eV. Sorted afterwards, those with a face that is said to be made neutral by a partly filled plane, or with a warning of a field, did no better than predicting no change, and those with a gap of over 6 eV were about 1.2 eV off. The work and the dipole are unchecked. About a fifth of the library was added after this comparison: most of its magnets, ordered alloys and semimetals, every crystal of over 24 atoms, and those with Pr, Nd or a noble gas.", "properties": {"valence offset": {"bar": "missed, with a mean error in a change of 0.92 eV, against a bar of 0.35 and 1.76 for predicting no change", "least_change_taken_as_resolved": "0.95 eV"}, "conduction offset": {"bar": "missed, with a mean error in a change of 0.70 eV, against a bar of 0.35 and 1.42 for predicting no change", "least_change_taken_as_resolved": "0.95 eV"}}}, "known_limit": "Our DFT code often warns that a k-mesh, which is shifted off Γ, lacks the crystal's symmetry. For 107 bulk crystals with that warning, the HSE06 gaps were within 0.1 eV of VASP's. Its effect on the slabs is untested.", "warnings": ["Nothing tests how far the two crystals would react in time, or whether this interface could be grown. Other faces, endings or oxygen contents can give very different values."], "caution": "Some of these results are doubtful; see the notes after them.", "substrate": {"formula": "Se", "space_group": "P3_121", "lattice_lengths_A": [4.312, 4.312, 5.031], "face": "(10-10)", "cells_in_the_ending": 1, "outer_planes_before_relaxing": "Se, Se at 0.9 Å, Se at 1.7 Å", "hse06_gap_eV": 1.57, "r2scan_rvv10_gap_without_spin_orbit_coupling_eV": 1.09, "spin_orbit_coupling_included": true, "bare_ionisation_energy_eV": 5.42, "bare_electron_affinity_eV": 3.84}, "film": {"formula": "Sr2Ta2O7", "space_group": "Cmcm", "lattice_lengths_A": [3.955, 27.185, 5.689], "face": "(010)", "cells_in_the_ending": 1, "outer_planes_before_relaxing": "SrO₂, TaO at 1.6 Å", "on_the_relaxed_bare_face": "each element's outermost atom lies at a depth of 0.0 Å for O, 0.1 Å for Sr and 1.2 Å for Ta", "note": "The lattice lengths are the unstrained crystal's, and the bare levels the strained film's.", "hse06_gap_eV": 4.36, "r2scan_rvv10_gap_without_spin_orbit_coupling_eV": 3.43, "spin_orbit_coupling_included": true, "bare_ionisation_energy_eV": 7.15, "bare_electron_affinity_eV": 2.79}, "fit": "4 cells of Sr₂Ta₂O₇(010) on 4 of Se(10-10), with [10-1] along [1-21-3], in 86.8 Å² and 248 atoms; the film is strained by +0.8% and −4.4% in the plane and +1.7% along its normal", "values": {"valence_offset_eV": -1.31, "conduction_offset_eV": 1.47, "work_of_separation_J_per_m2": 0.32, "shortest_distance_across_A": 2.97, "interface_dipole_eV": 0.42, "alignment": "straddling (type I), with the lower conduction edge in Se and the higher valence edge in Se"}, "standard_errors": {}, "definitions": {"valence_offset_eV": "The film's valence edge less the substrate's.", "conduction_offset_eV": "The film's conduction edge less the substrate's.", "work_of_separation_J_per_m2": "The energy to part the interface into two relaxed slabs, with the film still strained.", "shortest_distance_across_A": "The shortest distance between an atom of the substrate and one of the film.", "interface_dipole_eV": "How far joining raises the film's levels against the substrate's, from where a common vacuum level puts them."}, "search": ["the learned potential PET-MAD, with D3's dispersion, relaxed 32 placings, and has a work of separation of 0.41 J/m² for this one", "Se ends, before relaxing and in one cell of its face, in Se, Se at 0.9 Å, Se at 1.7 Å", "Sr₂Ta₂O₇ ends, before relaxing and in one cell of its face, in SrO₂, TaO at 1.6 Å"], "other_endings": [], "bonding": "shortest distance across 2.97 Å (O–Se, the film's atom first); contacts within 1.17 times their covalent radii and 0.7 Å of both atoms' shortest: Sr–Se 5.8 per nm² at 3.38–3.63 Å", "structure": {"cell_A": [[4.312, 5.031, 0.0], [-8.624, 10.062, 0.0], [0.0, 0.0, 64.0]], "symbols": "Se Se Se Se Se Se Se Se Se Se Se Se Se Se Se Se Se Se Se Se Se Se Se Se Se Se Se Se Se Se Se Se Se Se Se Se Se Se Se Se Se Se Se Se Se Se Se Se Se Se Se Se Se Se Se Se Se Se Se Se Se Se Se Se Se Se Se Se Se Se Se Se Sr O O Ta O O O Ta Sr O O O O Sr Ta O O O Ta O O Sr Sr O O Ta O O O Ta Sr O O O O Sr Ta O O O Ta O O Sr Sr O O Ta O O O Ta Sr O O O O Sr Ta O O O Ta O O Sr Sr O O Ta O O O Ta Sr O O O O Sr Ta O O O Ta O O Sr Sr O O Ta O O O Ta Sr O O O O Sr Ta O O O Ta O O Sr Sr O O Ta O O O Ta Sr O O O O Sr Ta O O O Ta O O Sr Sr O O Ta O O O Ta Sr O O O O Sr Ta O O O Ta O O Sr Sr O O Ta O O O Ta Sr O O O O Sr Ta O O O Ta O O Sr", "substrate_atoms": 72, "positions_from_the_learned_potential_A": [[-1.71, 4.93, 7.72], [-3.13, 6.63, 8.5], [-1.69, 8.29, 9.42], [-3.86, 5.02, 11.6], [-0.98, 6.71, 12.45], [-3.82, 8.39, 13.3], [-1.66, 5.03, 15.33], [-3.14, 6.71, 16.18], [-1.66, 8.39, 17.03], [-3.82, 5.03, 19.07], [-0.98, 6.71, 19.92], [-3.82, 8.39, 20.77], [-1.66, 5.03, 22.8], [-3.12, 6.71, 23.66], [-1.67, 8.4, 24.5], [-3.68, 5.09, 26.53], [-0.97, 6.76, 27.52], [-3.62, 8.56, 28.29], [-1.71, 9.96, 7.72], [-3.13, 11.66, 8.5], [-6.0, 8.29, 9.42], [-3.86, 10.05, 11.6], [-5.29, 6.71, 12.45], [-3.82, 13.42, 13.3], [-1.66, 10.06, 15.33], [-3.14, 11.74, 16.18], [-5.98, 8.39, 17.03], [-3.82, 10.06, 19.07], [-5.29, 6.71, 19.92], [-3.82, 13.42, 20.77], [-1.66, 10.06, 22.8], [-3.12, 11.75, 23.65], [-5.95, 8.39, 24.48], [-3.71, 10.2, 26.57], [-5.04, 6.79, 27.59], [-3.54, 13.53, 28.39], [-6.02, 9.96, 7.72], [1.18, 1.6, 8.5], [2.62, 3.26, 9.42], [-8.17, 10.05, 11.6], [-5.29, 11.74, 12.45], [0.49, 3.35, 13.3], [-5.98, 10.06, 15.33], [1.17, 1.68, 16.18], [2.65, 3.35, 17.03], [-8.13, 10.06, 19.07], [-5.29, 11.74, 19.92], [0.49, 3.35, 20.77], [-5.98, 10.06, 22.8], [1.22, 1.69, 23.69], [2.68, 3.38, 24.5], [-7.91, 10.15, 26.7], [-5.04, 11.88, 27.55], [0.16, 3.42, 28.48], [2.6, 4.93, 7.72], [1.18, 6.63, 8.5], [-1.69, 3.26, 9.42], [0.46, 5.02, 11.6], [-0.98, 1.68, 12.45], [0.49, 8.39, 13.3], [2.65, 5.03, 15.33], [1.17, 6.71, 16.18], [-1.66, 3.35, 17.03], [0.49, 5.03, 19.07], [-0.98, 1.68, 19.92], [0.49, 8.39, 20.77], [2.65, 5.03, 22.8], [1.19, 6.7, 23.68], [-1.66, 3.35, 24.5], [0.42, 5.01, 26.73], [-0.93, 1.6, 27.47], [0.63, 8.4, 28.16], [-7.94, 10.81, 55.76], [-1.17, 2.32, 56.27], [0.38, 6.72, 56.28], [1.76, 7.04, 55.13], [2.29, 5.15, 54.77], [-1.25, 2.32, 53.39], [0.44, 6.73, 53.39], [0.14, 2.64, 52.15], [2.29, 5.15, 52.14], [-7.95, 10.81, 51.93], [-1.22, 2.32, 50.65], [0.4, 6.72, 50.64], [-3.1, 3.89, 49.35], [-0.4, 4.52, 49.16], [1.75, 7.04, 49.13], [-1.16, 2.34, 47.9], [1.43, 2.92, 47.9], [-0.4, 4.52, 46.52], [0.13, 2.64, 46.24], [-1.16, 2.34, 44.94], [1.43, 2.94, 44.94], [-3.1, 3.89, 44.7], [0.14, 2.64, 42.76], [3.59, 5.45, 42.53], [0.99, 4.85, 42.53], [2.29, 5.15, 41.23], [1.75, 7.04, 40.95], [-1.8, 4.18, 39.57], [-0.08, 8.64, 39.56], [-7.95, 10.81, 38.34], [1.75, 7.04, 38.3], [0.13, 2.64, 38.11], [3.63, 5.47, 36.83], [0.94, 4.83, 36.83], [1.73, 7.04, 35.5], [0.14, 2.65, 35.3], [2.3, 5.15, 35.3], [3.72, 5.5, 34.12], [-6.66, 11.17, 34.08], [0.09, 2.64, 32.64], [-7.92, 10.81, 32.35], [-1.82, 4.2, 31.18], [0.89, 4.94, 31.1], [1.73, 7.05, 32.04], [-0.39, 4.52, 55.76], [-2.25, 6.09, 56.27], [-0.7, 10.5, 56.28], [-3.63, 5.78, 55.13], [-3.1, 3.89, 54.77], [-2.33, 6.09, 53.39], [-0.64, 10.5, 53.39], [-0.94, 6.41, 52.15], [-3.1, 3.89, 52.14], [-0.41, 4.52, 51.93], [-2.29, 6.1, 50.65], [-0.67, 10.49, 50.64], [-4.18, 7.67, 49.35], [-1.48, 8.3, 49.16], [-3.64, 5.78, 49.13], [-2.24, 6.12, 47.9], [0.36, 6.7, 47.9], [-1.48, 8.3, 46.52], [-0.94, 6.41, 46.24], [-2.24, 6.11, 44.94], [0.36, 6.71, 44.94], [-4.18, 7.67, 44.7], [-0.94, 6.41, 42.76], [-1.8, 4.19, 42.53], [-0.09, 8.63, 42.53], [-3.1, 3.9, 41.23], [-3.64, 5.78, 40.95], [-2.88, 7.96, 39.57], [-5.47, 7.38, 39.56], [-0.4, 4.52, 38.34], [-3.64, 5.78, 38.3], [-0.95, 6.41, 38.11], [-1.76, 4.21, 36.83], [-0.13, 8.61, 36.83], [-3.62, 5.78, 35.58], [-0.94, 6.4, 35.34], [-3.11, 3.91, 35.3], [-1.7, 4.17, 34.08], [0.93, 4.84, 34.05], [-0.85, 6.43, 32.75], [-0.42, 4.54, 32.31], [-2.86, 7.83, 31.17], [-0.14, 8.65, 31.31], [-3.68, 5.69, 30.51], [-1.47, 8.3, 55.76], [-3.33, 9.87, 56.27], [-6.09, 9.24, 56.28], [-4.71, 9.55, 55.13], [-4.17, 7.67, 54.77], [-3.41, 9.86, 53.39], [-6.03, 9.24, 53.39], [-2.02, 10.18, 52.15], [-4.17, 7.67, 52.14], [-1.48, 8.3, 51.93], [-3.37, 9.87, 50.65], [-6.06, 9.24, 50.64], [-5.25, 11.44, 49.35], [-2.56, 12.07, 49.16], [-4.72, 9.55, 49.13], [-3.32, 9.89, 47.9], [-0.72, 10.47, 47.9], [-2.56, 12.07, 46.52], [-2.02, 10.18, 46.24], [-3.32, 9.88, 44.94], [-0.72, 10.48, 44.94], [-5.26, 11.44, 44.7], [-2.02, 10.18, 42.76], [-2.88, 7.97, 42.53], [-5.48, 7.37, 42.53], [-4.18, 7.67, 41.23], [-4.72, 9.56, 40.95], [-3.96, 11.73, 39.57], [-6.55, 11.15, 39.56], [-1.48, 8.29, 38.34], [-4.72, 9.55, 38.3], [-2.02, 10.18, 38.11], [-2.83, 7.98, 36.83], [-5.52, 7.35, 36.83], [-4.73, 9.55, 35.47], [-2.05, 10.17, 35.32], [-4.19, 7.65, 35.3], [-2.75, 7.96, 34.13], [-0.21, 8.63, 34.11], [-2.32, 10.11, 32.65], [-1.56, 8.26, 32.38], [-4.02, 11.87, 31.19], [-5.54, 7.23, 31.13], [-4.75, 9.53, 31.46], [-2.55, 12.07, 55.76], [-4.41, 13.64, 56.27], [1.46, 2.95, 56.28], [-5.79, 13.33, 55.13], [-5.25, 11.44, 54.77], [-4.49, 13.64, 53.39], [1.52, 2.95, 53.39], [-7.41, 8.92, 52.15], [-5.25, 11.44, 52.14], [-2.56, 12.07, 51.93], [-4.45, 13.64, 50.65], [1.48, 2.95, 50.64], [2.29, 5.15, 49.35], [-7.95, 10.81, 49.16], [-5.79, 13.33, 49.13], [-4.39, 13.66, 47.9], [-6.11, 9.21, 47.9], [-7.95, 10.81, 46.52], [-7.41, 8.92, 46.24], [-4.4, 13.66, 44.94], [-6.11, 9.22, 44.94], [2.29, 5.15, 44.7], [-7.41, 8.93, 42.76], [-3.96, 11.74, 42.53], [-6.55, 11.14, 42.53], [-5.26, 11.44, 41.23], [-5.79, 13.33, 40.95], [3.59, 5.44, 39.57], [0.99, 4.86, 39.56], [-2.56, 12.07, 38.34], [-5.79, 13.33, 38.3], [-7.41, 8.92, 38.11], [-3.91, 11.76, 36.83], [-6.6, 11.12, 36.83], [-5.8, 13.33, 35.57], [-7.39, 8.94, 35.31], [-5.25, 11.46, 35.3], [-3.85, 11.85, 34.11], [-5.55, 7.25, 34.07], [-7.16, 8.98, 32.69], [-2.59, 12.06, 32.33], [3.55, 5.39, 31.34], [-6.66, 11.13, 31.06], [2.7, 3.3, 30.62]], "relaxed_positions_A": [[-1.71, 4.93, 7.72], [-3.13, 6.63, 8.5], [-1.69, 8.29, 9.42], [-3.86, 5.02, 11.6], [-0.98, 6.71, 12.45], [-3.82, 8.39, 13.3], [-1.66, 5.03, 15.33], [-3.14, 6.71, 16.18], [-1.66, 8.39, 17.03], [-3.82, 5.03, 19.07], [-0.98, 6.71, 19.92], [-3.82, 8.39, 20.77], [-1.66, 5.03, 22.8], [-3.13, 6.72, 23.64], [-1.67, 8.4, 24.51], [-3.69, 5.1, 26.48], [-0.92, 6.77, 27.43], [-3.64, 8.55, 28.25], [-1.71, 9.96, 7.72], [-3.13, 11.66, 8.5], [-6.0, 8.29, 9.42], [-3.86, 10.05, 11.6], [-5.29, 6.71, 12.45], [-3.82, 13.42, 13.3], [-1.66, 10.06, 15.33], [-3.14, 11.74, 16.18], [-5.98, 8.39, 17.03], [-3.82, 10.06, 19.07], [-5.29, 6.71, 19.92], [-3.82, 13.42, 20.77], [-1.66, 10.06, 22.8], [-3.13, 11.76, 23.63], [-5.96, 8.38, 24.49], [-3.8, 10.19, 26.53], [-5.07, 6.78, 27.57], [-3.74, 13.44, 28.44], [-6.02, 9.96, 7.72], [1.18, 1.6, 8.5], [2.62, 3.26, 9.42], [-8.17, 10.05, 11.6], [-5.29, 11.74, 12.45], [0.49, 3.35, 13.3], [-5.98, 10.06, 15.33], [1.17, 1.68, 16.18], [2.65, 3.35, 17.03], [-8.13, 10.06, 19.07], [-5.29, 11.74, 19.92], [0.49, 3.35, 20.77], [-5.98, 10.06, 22.8], [1.21, 1.68, 23.7], [2.69, 3.37, 24.51], [-8.0, 10.06, 26.73], [-5.21, 11.81, 27.54], [0.21, 3.43, 28.44], [2.6, 4.93, 7.72], [1.18, 6.63, 8.5], [-1.69, 3.26, 9.42], [0.46, 5.02, 11.6], [-0.98, 1.68, 12.45], [0.49, 8.39, 13.3], [2.65, 5.03, 15.33], [1.17, 6.71, 16.18], [-1.66, 3.35, 17.03], [0.49, 5.03, 19.07], [-0.98, 1.68, 19.92], [0.49, 8.39, 20.77], [2.65, 5.03, 22.8], [1.18, 6.7, 23.68], [-1.66, 3.35, 24.51], [0.49, 5.0, 26.67], [-0.95, 1.62, 27.45], [0.64, 8.43, 28.13], [-7.99, 10.79, 55.63], [-1.22, 2.29, 56.14], [0.33, 6.7, 56.14], [1.71, 7.01, 55.0], [2.25, 5.12, 54.64], [-1.3, 2.29, 53.26], [0.39, 6.7, 53.26], [0.09, 2.61, 52.01], [2.25, 5.12, 52.01], [-8.0, 10.78, 51.8], [-1.26, 2.3, 50.51], [0.36, 6.69, 50.51], [-3.15, 3.87, 49.22], [-0.45, 4.5, 49.03], [1.7, 7.01, 49.0], [-1.21, 2.32, 47.77], [1.39, 2.9, 47.77], [-0.45, 4.5, 46.39], [0.09, 2.61, 46.11], [-1.21, 2.31, 44.81], [1.39, 2.91, 44.81], [-3.15, 3.87, 44.57], [0.09, 2.61, 42.63], [3.54, 5.42, 42.4], [0.94, 4.83, 42.4], [2.24, 5.13, 41.1], [1.7, 7.01, 40.81], [-1.85, 4.15, 39.43], [-0.13, 8.61, 39.43], [-8.0, 10.78, 38.2], [1.7, 7.01, 38.17], [0.08, 2.61, 37.98], [3.59, 5.44, 36.7], [0.9, 4.81, 36.69], [1.68, 7.01, 35.42], [0.11, 2.63, 35.19], [2.25, 5.13, 35.19], [3.64, 5.54, 33.98], [-6.68, 11.1, 33.93], [0.21, 2.66, 32.48], [-7.98, 10.78, 32.22], [-1.86, 4.12, 31.05], [0.81, 4.97, 30.98], [1.67, 7.03, 31.97], [-0.44, 4.5, 55.63], [-2.3, 6.07, 56.14], [-0.75, 10.47, 56.14], [-3.68, 5.75, 55.0], [-3.14, 3.87, 54.64], [-2.38, 6.06, 53.26], [-0.69, 10.47, 53.26], [-0.99, 6.38, 52.01], [-3.14, 3.87, 52.01], [-0.45, 4.5, 51.8], [-2.34, 6.07, 50.51], [-0.72, 10.47, 50.51], [-4.22, 7.64, 49.22], [-1.53, 8.27, 49.03], [-3.69, 5.75, 49.0], [-2.29, 6.09, 47.77], [0.31, 6.67, 47.77], [-1.53, 8.27, 46.39], [-0.99, 6.38, 46.11], [-2.29, 6.08, 44.81], [0.31, 6.68, 44.81], [-4.23, 7.64, 44.57], [-0.99, 6.38, 42.63], [-1.85, 4.17, 42.4], [-0.13, 8.6, 42.4], [-3.15, 3.87, 41.1], [-3.69, 5.76, 40.81], [-2.93, 7.93, 39.43], [-5.52, 7.35, 39.43], [-0.45, 4.49, 38.2], [-3.69, 5.75, 38.17], [-0.99, 6.38, 37.98], [-1.8, 4.18, 36.7], [-0.18, 8.58, 36.69], [-3.66, 5.75, 35.41], [-1.0, 6.38, 35.22], [-3.15, 3.87, 35.19], [-1.73, 4.07, 33.94], [0.88, 4.86, 33.91], [-1.01, 6.37, 32.64], [-0.48, 4.52, 32.19], [-2.93, 7.86, 31.05], [-0.19, 8.53, 31.15], [-3.76, 5.67, 30.62], [-1.52, 8.27, 55.63], [-3.38, 9.84, 56.14], [-6.14, 9.21, 56.14], [-4.76, 9.53, 55.0], [-4.22, 7.64, 54.64], [-3.46, 9.84, 53.26], [-6.08, 9.22, 53.26], [-2.07, 10.16, 52.01], [-4.22, 7.64, 52.01], [-1.53, 8.27, 51.8], [-3.42, 9.84, 50.51], [-6.11, 9.21, 50.51], [-5.3, 11.41, 49.22], [-2.61, 12.04, 49.03], [-4.76, 9.53, 49.0], [-3.36, 9.86, 47.77], [-0.77, 10.44, 47.77], [-2.61, 12.04, 46.39], [-2.07, 10.16, 46.11], [-3.37, 9.86, 44.81], [-0.77, 10.46, 44.81], [-5.3, 11.41, 44.57], [-2.07, 10.16, 42.63], [-2.93, 7.94, 42.4], [-5.52, 7.34, 42.4], [-4.23, 7.64, 41.1], [-4.76, 9.53, 40.81], [-4.0, 11.7, 39.43], [-6.6, 11.12, 39.43], [-1.53, 8.27, 38.2], [-4.76, 9.53, 38.17], [-2.07, 10.16, 37.98], [-2.88, 7.96, 36.7], [-5.57, 7.32, 36.69], [-4.78, 9.52, 35.37], [-2.08, 10.15, 35.2], [-4.24, 7.63, 35.19], [-2.81, 7.97, 34.0], [-0.23, 8.56, 33.96], [-2.25, 10.1, 32.54], [-1.6, 8.23, 32.26], [-4.05, 11.78, 31.07], [-5.6, 7.28, 31.01], [-4.8, 9.51, 31.55], [-2.6, 12.04, 55.63], [-4.45, 13.61, 56.14], [1.41, 2.92, 56.14], [-5.84, 13.3, 55.0], [-5.3, 11.41, 54.64], [-4.54, 13.61, 53.26], [1.47, 2.93, 53.26], [-7.46, 8.9, 52.01], [-5.3, 11.41, 52.01], [-2.61, 12.04, 51.8], [-4.5, 13.62, 50.51], [1.43, 2.92, 50.51], [2.24, 5.12, 49.22], [-8.0, 10.78, 49.03], [-5.84, 13.3, 49.0], [-4.44, 13.64, 47.77], [-6.16, 9.19, 47.77], [-8.0, 10.79, 46.39], [-7.46, 8.9, 46.11], [-4.44, 13.63, 44.81], [-6.16, 9.2, 44.81], [2.24, 5.13, 44.57], [-7.46, 8.9, 42.63], [-4.01, 11.71, 42.4], [-6.6, 11.12, 42.4], [-5.3, 11.42, 41.1], [-5.84, 13.3, 40.81], [3.54, 5.41, 39.43], [0.95, 4.84, 39.43], [-2.61, 12.04, 38.2], [-5.84, 13.3, 38.17], [-7.46, 8.9, 37.98], [-3.96, 11.73, 36.7], [-6.65, 11.1, 36.69], [-5.84, 13.31, 35.39], [-7.46, 8.91, 35.2], [-5.3, 11.42, 35.18], [-3.9, 11.76, 33.97], [-5.6, 7.27, 33.93], [-7.35, 8.92, 32.59], [-2.64, 12.03, 32.22], [3.48, 5.44, 31.2], [-6.69, 11.01, 30.94], [2.61, 3.25, 30.95]], "largest_force_eV_per_A": 0.041}, "notes_on_the_results": {"warnings": ["The joined cell has rearranged, moving an atom of Sr in Sr₂Ta₂O₇ by 1.2 Å, and another search could end elsewhere."]}, "run_times": ["structure search with the learned potential PET-MAD and D3 (248 atoms): 819 s on 16 vCPUs (AMD EPYC).", "r²SCAN+rVV10 potentials and edges of a bulk crystal in our DFT code, 2 runs (3 to 22 atoms): 7 to 14 s each on 16 vCPUs (AMD EPYC, Intel Xeon).", "HSE06 band edges of a bulk crystal in our DFT code (3 atoms): 12 s on 16 vCPUs (AMD EPYC).", "HSE06 band edges of a bulk crystal in our DFT code (22 atoms): 16 s on 60 vCPUs (Intel Xeon).", "r²SCAN+rVV10 relaxation of a slab in our DFT code, 4 runs (72 to 248 atoms): 92 to 4,186 s each on 16 vCPUs (AMD EPYC, Intel Xeon).", "r²SCAN+rVV10 single point of a slab in our DFT code, 3 runs (72 to 248 atoms): 52 to 796 s each on 16 vCPUs (AMD EPYC, Intel Xeon)."]}